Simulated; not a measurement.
{"series": "Paramagnetic pairs with N on a site of O in monoclinic ZrO₂, at the charge +2", "what_changes": "its partner (a small v is a vacancy)", "about": "These values are gathered from the members' own records, and the series may have further members that aren't given here. A pair of members is compared in the methods that have both. The methods disagree on it if two put it in opposite orders, each by more than any stated margin, and it's otherwise too close to tell if one is within that margin. Signs are counted likewise. A percentage is null where the mean size is within the margin. Agreement between methods doesn't show that they're right.", "quantities": [{"quantity": "the principal hyperfine coupling of ¹⁷O, for the shell and along the axis where it's largest in HSE06, in MHz", "methods_and_checks": ["These are calculated by DFT in VASP, in HSE06, a dielectric-dependent PBE0, r²SCAN and PBEsol, all at HSE06's static structure, with no spin–orbit coupling. Even in the hybrids, a small isotropic part can be off by tens of per cent or more for that reason, as each record's tests on radicals show. Each cell has one k-point. For the same spin density a coupling goes as 1/S. Against measured couplings, HSE06's median error in size was 7% for nuclei other than transition-metal guests' own, which passed our check, and 39% for those, which missed it: d³ and d⁵ ions were too small, and the d⁷ and d⁸ ions of Co, Ni and Cu too large."], "members": [{"member": "C_O, S = 1/2", "note": "on site 2 of O's 2 kinds (3 Zr at a mean 2.09 Å in the crystal) and site 2 of O's 2 kinds (3 Zr at a mean 2.09 Å in the crystal); a small coupling of Zr is rough; the PAW file's error in its metal's a is large", "HSE06": -16.4, "DD-PBE0": -16.3, "r²SCAN": -18.4, "PBEsol": -15.3}, {"member": "Ca_Zr, S = 1/2", "note": "on site 2 of O's 2 kinds (3 Zr at a mean 2.09 Å in the crystal); a small coupling of Zr is rough", "HSE06": -84.6, "DD-PBE0": -82.7, "r²SCAN": -93.1, "PBEsol": -71.9}, {"member": "Hf_Zr, S = 1/2", "note": "on site 2 of O's 2 kinds (3 Zr at a mean 2.09 Å in the crystal); a small coupling of Zr is rough", "HSE06": -59.9, "DD-PBE0": -59.2, "r²SCAN": -69.8, "PBEsol": -54.8}, {"member": "Mg_Zr, S = 1/2", "note": "on site 2 of O's 2 kinds (3 Zr at a mean 2.09 Å in the crystal); a small coupling of Zr is rough", "HSE06": -96.9, "DD-PBE0": -94.5, "r²SCAN": -106.0, "PBEsol": -81.3}, {"member": "N_O, S = 1", "note": "on site 2 of O's 2 kinds (3 Zr at a mean 2.09 Å in the crystal) and site 2 of O's 2 kinds (3 Zr at a mean 2.09 Å in the crystal); another state is close; a small coupling of Zr is rough", "HSE06": -7.97, "DD-PBE0": -8.0, "r²SCAN": -9.11, "PBEsol": -8.33}, {"member": "Si_Zr, S = 1/2", "note": "on site 2 of O's 2 kinds (3 Zr at a mean 2.09 Å in the crystal); a small coupling of Zr is rough", "HSE06": -82.5, "DD-PBE0": -80.8, "r²SCAN": -89.9, "PBEsol": -71.6}, {"member": "Sr_Zr, S = 1/2", "note": "on site 2 of O's 2 kinds (3 Zr at a mean 2.09 Å in the crystal); a small coupling of Zr is rough", "HSE06": -89.1, "DD-PBE0": -87.1, "r²SCAN": -97.5, "PBEsol": -76.8}, {"member": "Ti_Zr, S = 1/2", "note": "on site 2 of O's 2 kinds (3 Zr at a mean 2.09 Å in the crystal); a small coupling of Zr is rough; the PAW file's error in its metal's a is large", "HSE06": -53.9, "DD-PBE0": -53.1, "r²SCAN": -62.9, "PBEsol": -48.0}], "agreement": {"margin": 1.0, "all methods": {"on_each_member's_sign": {"agree": 8, "disagree": 0}, "on_each_pair's_order": {"agree": 27, "disagree": 0, "too_close_to_tell": 1}}, "DD-PBE0 against HSE06": {"on_each_member's_sign": {"agree": 8, "disagree": 0}, "on_each_pair's_order": {"agree": 28, "disagree": 0}, "mean_difference": 1.2, "mean_absolute_difference_as_percent_of_the_mean_size": 2.0, "mean_absolute_difference_in_changes_between_members_as_percent_of_their_mean_size": 2.8}, "r²SCAN against HSE06": {"on_each_member's_sign": {"agree": 8, "disagree": 0}, "on_each_pair's_order": {"agree": 28, "disagree": 0}, "mean_difference": -6.93, "mean_absolute_difference_as_percent_of_the_mean_size": 11.3, "mean_absolute_difference_in_changes_between_members_as_percent_of_their_mean_size": 9.2}, "PBEsol against HSE06": {"on_each_member's_sign": {"agree": 8, "disagree": 0}, "on_each_pair's_order": {"agree": 27, "disagree": 0, "too_close_to_tell": 1}, "mean_difference": 7.9, "mean_absolute_difference_as_percent_of_the_mean_size": 13.0, "mean_absolute_difference_in_changes_between_members_as_percent_of_their_mean_size": 17.8}}}, {"quantity": "the principal hyperfine coupling of ⁹¹Zr, for the shell and along the axis where it's largest in HSE06, in MHz", "methods_and_checks": ["These are calculated by DFT in VASP, in HSE06, a dielectric-dependent PBE0, r²SCAN and PBEsol, all at HSE06's static structure, with no spin–orbit coupling. Even in the hybrids, a small isotropic part can be off by tens of per cent or more for that reason, as each record's tests on radicals show. Each cell has one k-point. For the same spin density a coupling goes as 1/S. Against measured couplings, HSE06's median error in size was 7% for nuclei other than transition-metal guests' own, which passed our check, and 39% for those, which missed it: d³ and d⁵ ions were too small, and the d⁷ and d⁸ ions of Co, Ni and Cu too large."], "members": [{"member": "C_O, S = 1/2", "note": "on site 2 of O's 2 kinds (3 Zr at a mean 2.09 Å in the crystal) and site 2 of O's 2 kinds (3 Zr at a mean 2.09 Å in the crystal); a small coupling of Zr is rough; the PAW file's error in its metal's a is large", "HSE06": 50.4, "DD-PBE0": 54.4, "r²SCAN": 39.6, "PBEsol": 43.1}, {"member": "Ca_Zr, S = 1/2", "note": "on site 2 of O's 2 kinds (3 Zr at a mean 2.09 Å in the crystal); a small coupling of Zr is rough", "HSE06": -18.9, "DD-PBE0": -19.2, "r²SCAN": -19.2, "PBEsol": -23.7}, {"member": "Hf_Zr, S = 1/2", "note": "on site 2 of O's 2 kinds (3 Zr at a mean 2.09 Å in the crystal); a small coupling of Zr is rough", "HSE06": -23.6, "DD-PBE0": -24.0, "r²SCAN": -23.2, "PBEsol": -26.9}, {"member": "Mg_Zr, S = 1/2", "note": "on site 2 of O's 2 kinds (3 Zr at a mean 2.09 Å in the crystal); a small coupling of Zr is rough", "HSE06": -22.7, "DD-PBE0": -22.4, "r²SCAN": -22.2, "PBEsol": -24.6}, {"member": "N_O, S = 1", "note": "on site 2 of O's 2 kinds (3 Zr at a mean 2.09 Å in the crystal) and site 2 of O's 2 kinds (3 Zr at a mean 2.09 Å in the crystal); another state is close; a small coupling of Zr is rough", "HSE06": -29.6, "DD-PBE0": -29.5, "r²SCAN": -27.2, "PBEsol": -30.3}, {"member": "Si_Zr, S = 1/2", "note": "on site 2 of O's 2 kinds (3 Zr at a mean 2.09 Å in the crystal); a small coupling of Zr is rough", "HSE06": 7.61, "DD-PBE0": 6.98, "r²SCAN": 8.39, "PBEsol": 6.83}, {"member": "Sr_Zr, S = 1/2", "note": "on site 2 of O's 2 kinds (3 Zr at a mean 2.09 Å in the crystal); a small coupling of Zr is rough", "HSE06": -18.3, "DD-PBE0": -18.7, "r²SCAN": -18.7, "PBEsol": -21.5}, {"member": "Ti_Zr, S = 1/2", "note": "on site 2 of O's 2 kinds (3 Zr at a mean 2.09 Å in the crystal); a small coupling of Zr is rough; the PAW file's error in its metal's a is large", "HSE06": -26.6, "DD-PBE0": -27.3, "r²SCAN": -25.7, "PBEsol": -30.1}], "agreement": {"margin": 1.0, "all methods": {"on_each_member's_sign": {"agree": 8, "disagree": 0}, "on_each_pair's_order": {"agree": 24, "disagree": 0, "too_close_to_tell": 4}}, "DD-PBE0 against HSE06": {"on_each_member's_sign": {"agree": 8, "disagree": 0}, "on_each_pair's_order": {"agree": 26, "disagree": 0, "too_close_to_tell": 2}, "mean_difference": 0.246, "mean_absolute_difference_as_percent_of_the_mean_size": 3.5, "mean_absolute_difference_in_changes_between_members_as_percent_of_their_mean_size": 5.2}, "r²SCAN against HSE06": {"on_each_member's_sign": {"agree": 8, "disagree": 0}, "on_each_pair's_order": {"agree": 26, "disagree": 0, "too_close_to_tell": 2}, "mean_difference": -0.815, "mean_absolute_difference_as_percent_of_the_mean_size": 8.3, "mean_absolute_difference_in_changes_between_members_as_percent_of_their_mean_size": 13.6}, "PBEsol against HSE06": {"on_each_member's_sign": {"agree": 8, "disagree": 0}, "on_each_pair's_order": {"agree": 24, "disagree": 0, "too_close_to_tell": 4}, "mean_difference": -3.18, "mean_absolute_difference_as_percent_of_the_mean_size": 12.9, "mean_absolute_difference_in_changes_between_members_as_percent_of_their_mean_size": 9.5}}}]}